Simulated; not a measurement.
{"series": "Paramagnetic pairs with an interstitial Mn in silicon, at the charge 0", "what_changes": "its partner (a small v is a vacancy)", "about": "These values are gathered from the members' own records, and the series may have further members that aren't given here. A pair of members is compared in the methods that have both. The methods disagree on it if two put it in opposite orders, each by more than any stated margin, and it's otherwise too close to tell if one is within that margin. Signs are counted likewise. A percentage is null where the mean size is within the margin. Agreement between methods doesn't show that they're right.", "quantities": [{"quantity": "the principal hyperfine coupling of ²⁹Si, for the shell and along the axis where it's largest in HSE06, in MHz", "methods_and_checks": ["These are calculated by DFT in VASP, in HSE06, a dielectric-dependent PBE0, r²SCAN and PBEsol, all at HSE06's static structure, with no spin–orbit coupling. Even in the hybrids, a small isotropic part can be off by tens of per cent or more for that reason, as each record's tests on radicals show. Each cell has one k-point. For the same spin density a coupling goes as 1/S. Against measured couplings, HSE06's median error in size was 7% for nuclei other than transition-metal guests' own, which passed our check, and 39% for those, which missed it: d³ and d⁵ ions were too small, and the d⁷ and d⁸ ions of Co, Ni and Cu too large."], "members": [{"member": "Au_Si, S = 2", "note": "its one k-point may be rough. In PBEsol this coupling differs between the one k-point and a mesh by 13% of the larger.", "HSE06": 29.1, "DD-PBE0": 21.5, "r²SCAN": 24.8, "PBEsol": 15.2}, {"member": "B_Si, S = 2", "note": "In PBEsol this coupling differs between the one k-point and a mesh by 17% of the larger.", "HSE06": 15.9, "DD-PBE0": 12.5, "r²SCAN": 10.9, "PBEsol": 11.7}, {"member": "Ga_Si, S = 2", "note": "In PBEsol this coupling differs between the one k-point and a mesh by 15% of the larger.", "HSE06": 19.7, "DD-PBE0": 15.4, "r²SCAN": 14.6, "PBEsol": 14.5}], "agreement": {"margin": 1.0, "all methods": {"on_each_member's_sign": {"agree": 3, "disagree": 0}, "on_each_pair's_order": {"agree": 2, "disagree": 0, "too_close_to_tell": 1}}, "DD-PBE0 against HSE06": {"on_each_member's_sign": {"agree": 3, "disagree": 0}, "on_each_pair's_order": {"agree": 3, "disagree": 0}, "mean_difference": -5.1, "mean_absolute_difference_as_percent_of_the_mean_size": 23.6, "mean_absolute_difference_in_changes_between_members_as_percent_of_their_mean_size": 31.8}, "r²SCAN against HSE06": {"on_each_member's_sign": {"agree": 3, "disagree": 0}, "on_each_pair's_order": {"agree": 3, "disagree": 0}, "mean_difference": -4.8, "mean_absolute_difference_as_percent_of_the_mean_size": 22.3, "mean_absolute_difference_in_changes_between_members_as_percent_of_their_mean_size": 6.1}, "PBEsol against HSE06": {"on_each_member's_sign": {"agree": 3, "disagree": 0}, "on_each_pair's_order": {"agree": 2, "disagree": 0, "too_close_to_tell": 1}, "mean_difference": -7.77, "mean_absolute_difference_as_percent_of_the_mean_size": 36.0, "mean_absolute_difference_in_changes_between_members_as_percent_of_their_mean_size": 73.5}}}]}